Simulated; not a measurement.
{"formula": "Bi2CuF12", "space_group": "P-1", "property": "magnetic ground state among collinear orders", "method": {"name": "r²SCAN+rVV10", "program": "dft", "known_error": "On insulators without a U in our tests, it told rightly whether a magnet has a net moment or is an antiferromagnet in 124 of 135, missed measured ordered moments by 0.4 μB on average, and gave an order to 9 of 22 that really have none. Its competing phases and elements may have used one too. Put on one zero, their energies agreed within 0.13 meV per atom in nine of ten, but about one magnetic run in fifty ended in another state."}, "notes": ["The moments are spins alone, and a site's is that within a sphere whose radius is about 0.4 of its atom's shortest bond.", "A label such as F1 counts that element's sites, in the structure's order.", "The values with spin–orbit coupling rest on a further run, with no atom moved and the spins started along c. All the others leave it out.", "Without a U, the gap in r²SCAN+rVV10 of a compound with moments on an open d shell can be several times too narrow."], "caution": "Some of these results are doubtful; see the notes after them.", "values": {"magnetic_order": "ferromagnetic", "kind_of_order_is_decided_in_this_method": false, "net_moment_μB_per_formula_unit": 1.0, "magnetisation_T": 0.059, "site_moments_μB": {"Cu": 0.8, "F1": 0.05, "F4": 0.04}, "with_spin_orbit": {"sizes_of_spin_moments_μB": {"Cu": 0.8}, "net_spin_moment_μB_per_formula_unit": 1.0}, "without_it_on_the_same_k_points": {"sizes_of_spin_moments_μB": {"Cu": 0.8}, "net_spin_moment_μB_per_formula_unit": 1.0}, "list_of_orders": [{"order": "parallel spins", "energy_meV_per_magnetic_atom": 0}, {"order": "spins opposed in none of the Cu–Cu pairs at 4.98 Å, none at 5.40 Å and all at 8.59 Å", "energy_meV_per_magnetic_atom": 0.0}, {"order": "spins opposed in all of the Cu–Cu pairs at 4.98 Å, all at 5.40 Å and none at 8.59 Å", "energy_meV_per_magnetic_atom": 0.5}, {"order": "spins opposed in all of the Cu–Cu pairs at 4.98 Å, all at 5.40 Å and all at 8.59 Å", "energy_meV_per_magnetic_atom": 0.5}]}, "structure": {"cell": {"a": 4.984, "b": 5.402, "c": 8.594, "alpha": 75.24, "beta": 88.64, "gamma": 63.22}, "sites": [["Bi", "2i", 0.2174, 0.5189, 0.7236], ["Cu", "1a", 0, 0, 0], ["F", "2i", 0.1875, 0.2459, 0.9407], ["F", "2i", 0.183, 0.2491, 0.6174], ["F", "2i", 0.2208, 0.2427, 0.2804], ["F", "2i", 0.2576, 0.7512, 0.8755], ["F", "2i", 0.3017, 0.7588, 0.535], ["F", "2i", 0.3368, 0.7305, 0.2023]], "relaxed_in": "r²SCAN+rVV10", "starting_structure": "a guess, made by putting other elements into another crystal's structure, and relaxing or resizing it with learned potentials"}, "ground_state": {"method": "r²SCAN+rVV10", "program": "dft", "energy_above_hull_meV_per_atom": 13}, "notes_on_the_results": {"notes": ["By their coarse meshes of k-points, the list's energies can be several meV off.", "The magnetic order is undecided, since the lowest states are too close to rank with confidence. One of them has opposed spins and no net moment, and the values are for another.", "This is the lowest state found from ten collinear starts. The list's distances and energies, per Cu, are from rougher runs with fewer k-points, on the structure relaxed from parallel spins. With the full k-points, and relaxed only where that promised a gain, the best other state lies within 0.1 meV per Cu of it. In the rougher runs, an opposed order at +3.2 meV per Cu has a gap in r²SCAN+rVV10 that is 0.17 eV wider than parallel spins'. The list leaves out further states, from +1.1 up."]}}